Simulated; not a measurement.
{"reaction": "TaHCp2 + HI → TaH2Cp2I", "what": "Oxidative addition in the gas: the metal inserts into the I–H bond of HI.", "abbreviations": {"Cp": "cyclopentadienyl, C5H5"}, "about": "One reaction of two uncharged molecules in the gas. The first is a precursor for atomic layer or chemical vapour deposition, a fragment of one or the product of its earlier exchanges, and the other a co-reactant, etchant, by-product or radical that it may meet. Such reactions run where doses overlap, and are only analogues of those on a surface. The reaction was listed by rule, so the same pair may react faster in another way, and its molecules may never have been made. Each is taken as a monomer, though some, such as BH3 and many of Al's, dimerise. Formulas show which atoms are joined, and no multiple bonds.", "method": {"program": "PySCF 2.15.1, in Gaussian basis sets with density fitting. Elements beyond Kr have scalar-relativistic core potentials, and lighter ones no relativity.", "search": "The learned potential OrbMol-v2 searched each molecule's shapes, conformers and spins. It sought the path from random guesses with the bonds half made, and by drawing the free molecules together, and followed each saddle down on both sides. Isomers of one complex are taken to interconvert freely.", "structures": "The lowest few forms of each molecule and the lowest path's saddles were relaxed in ωB97X-D3(BJ), in def2-TZVP with def2-SVP on C and H. So were that path's intermediates, and the reactants' complex and the deepest one where the potential binds them by over 34 kJ/mol, in one whole spin. That functional also gave the harmonic vibrations (by finite differences), the dipoles, the Mayer bond orders and the Hirshfeld charges, whose free atoms are spherical, spin-restricted Hartree–Fock ones.", "energies": "Single points on those structures in def2-TZVPD, with no counterpoise correction. ωB97M-V is the main method, and each molecule has the spin that is lowest in it. Open shells are unrestricted, and so is a singlet saddle, pair's complex or molecule with a partly filled d shell, where ωB97X-D3(BJ) finds that lower. Those states were tested for stability only in that functional, from which the others start. The d⁰ molecules of Cr, Ru and Os were tested too, unless a doubt says otherwise, but are taken as open shells only where all four functionals prefer that by 8 kJ/mol or more, since exact exchange favours it. Other singlet molecules are restricted and untested. r²SCAN has no exact exchange, and usually puts barriers too low. Spin–orbit coupling is left out, but for the levels of free O, OH and halogen atoms, which are from separate first-order PBE0 runs in our DFT code.", "thermal_terms": "Ideal gases at 1 bar, of rigid rotors with unscaled harmonic vibrations, each in one conformer. The entropy of modes under about 100 cm⁻¹ is damped by Grimme's formula. All the methods share these terms.", "rates": "Transition-state theory from the free reactants over each saddle, with Eckart's tunnelling. That is in series with their meeting, as hard spheres 5 Å across, and with the products' parting, by detailed balance with such a meeting (or for a single product, with its falling apart at kT/h). They're forward rates, in the limit of high pressure, with any complex in a steady state. An error of 10 kJ/mol changes one eightfold at 300 °C. The shared entropies' error can be tenfold too, and isn't in the spread."}, "known_errors": ["Against measurements on small molecules, ωB97M-V missed three of our five marks. Its reaction enthalpies are off by 7 kJ/mol on average (8%) in 27 cases with no transition metal, which passed, and by 20 (24%) in 14 with one, which missed. Its 16 rates of abstraction are off threefold on average, which passed. Its 12 other rates are off twentyfold, and their changes between like cases by 106%, which missed. The worst are its only two of transition metals: Ti(NMe2)4 with NH3 is ten million times too slow, for no known reason, and Fe(CO)4 with H2, which changes spin, 20,000 times too fast. Its 20 activation energies are off by 7 kJ/mol (42%), which missed. In that order CCSD(T), which lacks that Ti case, is off by 6%, 16%, elevenfold, eightfold and 21%. Four more cases have no calculated rate. Nearly all the rates are of silanes and germanes, and none is of Mo, W, Ru, Rh or Ir, nor of an exchange between centres, a silylation, an addition to an oxo or a transfer of O.", "In 47 random cases with a rate, most of them small, a separate search from other random starts gave one over ten times higher in 1 (2%), by 300,000 times, and over ten times lower in 2.", "DFT refines only the potential's lowest saddle for a stage, unless that fails. "], "molecules": {"TaHCp2": {"spin": "triplet", "other_spins_over_it_kJ_mol": {"singlet, as one determinant that mixes spins (⟨S²⟩ is 1.00 in ωB97M-V), so the pure spin's gap can be twice this": {"ωB97M-V": 24.5, "PW6B95-D3(BJ)": 23.0, "PBE0-D3(BJ)": 22.8, "r²SCAN-D4": 19.1}}, "charges_e": ["Ta +0.24"], "dipole_D": 1.9, "symmetry_number": 2}, "HI": {"spin": "singlet", "reacting_bonds": ["I–H 1.61 Å, order 0.99"], "charges_e": ["I -0.06"], "dipole_D": 0.51, "symmetry_number": 1}, "TaH2Cp2I": {"spin": "singlet", "reacting_bonds": ["Ta–I 2.84 Å, order 0.88", "Ta–H 1.74 Å, order 0.86"], "charges_e": ["Ta +0.31"], "dipole_D": 6.86, "symmetry_number": 2}}, "the_parted_bond_in_the_product": "I–H 2.68 Å, order 0.00", "reaction_enthalpy_at_298_K_kJ_mol": {"ωB97M-V": -211.5, "PW6B95-D3(BJ)": -226.6, "PBE0-D3(BJ)": -218.3, "r²SCAN-D4": -210.4, "range": "16.2 kJ/mol, 7% of their mean size", "signs": "agree"}, "of_which_zero_point_kJ_mol": 20.4, "reaction_entropy_at_298_K_J_mol_K": -175.6, "ωB97M-V_reaction_free_energy_at_1_bar_kJ_mol": {"100 °C": -145.8, "200 °C": -127.7, "300 °C": -109.5, "400 °C": -91.3}, "paths": [{"whole_spin": "singlet", "tries": 88, "path": "The lowest found. A lower one may exist.", "stages": [{"no_barrier": "On the potential the free reactants can fall together into the product with no barrier. ωB97X-D3(BJ) single points at 18 places on that approach, from +30 to -268 kJ/mol over those molecules in their lowest spins, show none over 4 kJ/mol, though one between two of them wouldn't show, and that functional and basis tend to bind more than ωB97M-V does."}]}, {"whole_spin": "triplet", "tries": 240, "path": "None was found, which doesn't show that the reaction is slow."}], "rates": {"whole_spin": "singlet", "no_saddle": "The methods enter only by the reaction's free energy, so their agreement says nothing of the rate's error.", "°C": [100, 200, 300, 400], "log10_rate_constant_cm3_per_molecule_and_s": {"hard spheres": [-9.6, -9.6, -9.5, -9.5]}, "ωB97M-V_log10_chance_per_collision": [0.0, 0.0, 0.0, 0.0], "ωB97M-V_limited_at_300_°C_by": "the reactants' meeting, so this is only a ceiling, and the need to line up can make the real rate far lower"}, "doubts": ["A single product has to lose its energy in collisions, so at a reactor's low pressure the rate can be far lower, or the product may fall apart in another way.", "An open 5d shell has strong spin–orbit coupling, which is left out, and can move these energies by tens of kJ/mol.", "Some of these results are doubtful; see the notes after them."], "notes_on_the_results": {"doubts": ["The rate is the singlet path's, which the reactants in their lowest spins can reach only by a change of spin. That crossing wasn't calculated, and can make it far slower."]}, "run_times": ["search over shapes, conformers and spins, with the learned potential OrbMol-v2, 3 runs (2 to 24 atoms): 7 to 265 s each on 4 vCPUs (AMD EPYC, Intel Xeon).", "ωB97X-D3(BJ) relaxations and vibrations, and single points in four functionals, in PySCF, 2 runs (22 to 24 atoms): 4,456 to 6,610 s each on 8 vCPUs (AMD EPYC).", "ωB97X-D3(BJ) relaxations and vibrations, and single points in four functionals, in PySCF (2 atoms): 11 s on 4 vCPUs (AMD EPYC).", "search for a reaction's path, with the learned potential OrbMol-v2, 3 runs (24 atoms): 639 to 2,028 s each on 16 vCPUs (AMD EPYC).", "ωB97X-D3(BJ) single points along a path, in PySCF (24 atoms): 2,246 s on 8 vCPUs (Intel Xeon)."]}